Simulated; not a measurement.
{"material": "amorphous Si₆₀Ta₂₆Y₁₄ oxynitride with 12% N", "family": "silicate, aluminate and oxynitride glasses", "design": {"Al": 0, "Mg": 0, "Sr": 0, "La": 0, "Y": 14, "Sc": 0, "Ta": 26, "Ti": 0, "nitrogen": 12}, "nominal_atomic_percent": {"Si": 20.39, "Ta": 8.83, "Y": 4.76, "O": 58.1, "N": 7.92}, "method": "One small cell of this glass, which a learned potential quenched from the melt. r²SCAN in the DFT code relaxed the atoms without spin, in a cell whose volume the potential had set, and HSE06 was run on the result. A gap lies between a cell's highest filled and lowest empty levels at Γ, so tail and defect states count. The formation energy is from the elements' crystals and O₂ and N₂ molecules, with no correction. The quench is many orders of magnitude faster than any real melt's, and the glass has no hydrogen or pores, so a deposited film may be denser or lighter. This composition may crystallise, unmix or lose nitrogen when it is really melted.", "check_against_measurements": "None of these values has been checked against measurements.", "atoms_in_the_cell": {"N": 7, "O": 47, "Si": 17, "Ta": 7, "Y": 4}, "shows_crystalline_order": false, "formation_energy_ev_per_atom": -2.756, "r2scan_gap_ev": 3.499, "hse06_gap_ev": 4.526, "relaxation": {"converged": true, "steps": 13, "energy_change_ev": -0.313, "largest_force_left_ev_per_angstrom": 0.052}, "structure_from_the_learned_potential": {"cubic_cell_side_angstrom": 10.62, "positions_angstrom": {"N": [[4.446, 1.586, 8.409], [8.637, 1.015, 7.015], [3.396, 8.254, 2.608], [6.731, 1.807, 2.421], [2.706, 9.905, 8.52], [0.818, 6.625, 1.171], [7.83, 9.052, 8.849]], "O": [[4.648, 0.19, 2.582], [5.099, 10.181, 6.912], [10.163, 7.03, 3.801], [6.534, 6.533, 1.716], [2.89, 6.824, 4.916], [2.072, 2.366, 4.107], [4.609, 1.802, 0.563], [5.017, 8.592, 4.855], [8.504, 2.884, 4.658], [7.083, 4.713, 3.601], [6.257, 2.661, 6.625], [10.281, 5.888, 7.142], [9.143, 8.082, 0.432], [7.649, 10.091, 3.491], [5.011, 6.223, 3.808], [1.719, 0.882, 6.36], [9.825, 8.791, 5.722], [8.765, 3.937, 7.867], [4.122, 1.514, 5.572], [9.782, 4.232, 2.487], [4.337, 2.961, 2.842], [2.295, 5.022, 2.429], [10.051, 9.499, 2.848], [0.154, 9.912, 7.704], [0.563, 4.009, 8.906], [4.249, 5.641, 0.818], [9.1, 1.477, 2.22], [0.645, 8.149, 9.573], [2.205, 7.377, 7.603], [5.901, 7.773, 7.314], [2.816, 3.191, 10.035], [0.679, 2.441, 0.55], [2.228, 0.227, 1.728], [5.36, 3.897, 9.706], [1.051, 5.066, 4.654], [7.335, 4.149, 1.029], [7.445, 9.264, 5.916], [9.68, 5.9, 9.718], [7.558, 10.188, 0.883], [3.013, 7.704, 10.237], [5.226, 9.398, 9.336], [3.862, 3.818, 6.595], [1.143, 1.479, 8.791], [2.672, 10.334, 4.244], [6.334, 6.833, 9.669], [9.694, 10.51, 10.105], [7.521, 7.315, 3.953]], "Si": [[1.238, 2.793, 9.679], [8.523, 9.459, 10.374], [4.367, 2.622, 9.784], [2.167, 8.259, 8.92], [4.365, 10.419, 8.359], [6.303, 8.239, 8.834], [4.644, 2.434, 6.834], [9.961, 4.964, 8.384], [5.104, 1.706, 2.15], [3.223, 10.028, 2.729], [7.759, 0.474, 2.244], [10.382, 7.153, 10.52], [6.584, 6.209, 3.279], [2.621, 1.146, 5.042], [1.44, 0.236, 7.819], [5.864, 8.954, 6.179], [4.047, 7.556, 4.097]], "Ta": [[2.816, 6.822, 1.265], [0.377, 5.567, 2.951], [6.062, 5.364, 0.232], [8.046, 3.311, 2.709], [8.117, 2.728, 6.496], [8.88, 8.691, 4.064], [8.906, 9.806, 7.258]], "Y": [[0.095, 0.291, 1.278], [0.879, 7.066, 5.95], [3.227, 4.477, 4.647], [2.384, 2.77, 1.915]]}}, "structure_relaxed_by_dft": {"cubic_cell_side_angstrom": 10.62, "positions_angstrom": {"N": [[4.427, 1.535, 8.432], [8.674, 1.084, 7.091], [3.395, 8.258, 2.584], [6.764, 1.797, 2.428], [2.576, 9.928, 8.671], [0.834, 6.595, 1.188], [7.82, 9.057, 8.859]], "O": [[4.673, 0.203, 2.627], [4.721, 10.057, 6.9], [10.254, 7.008, 3.786], [6.545, 6.51, 1.654], [2.907, 6.794, 4.878], [2.111, 2.319, 4.093], [4.539, 1.859, 0.645], [5.025, 8.581, 4.827], [8.448, 2.895, 4.689], [7.128, 4.761, 3.587], [6.24, 2.68, 6.688], [10.307, 6.004, 7.207], [9.103, 8.016, 0.464], [7.821, 10.108, 3.51], [5.048, 6.246, 3.753], [1.777, 0.828, 6.378], [9.699, 8.861, 5.627], [8.796, 3.995, 7.807], [4.148, 1.528, 5.555], [9.831, 4.188, 2.503], [4.389, 2.98, 2.92], [2.334, 5.022, 2.449], [10.247, 9.442, 2.717], [0.103, 9.881, 7.626], [0.607, 4.086, 8.882], [4.263, 5.577, 0.796], [9.126, 1.49, 2.18], [0.584, 8.024, 9.534], [2.255, 7.472, 7.571], [5.852, 7.78, 7.316], [2.831, 3.18, 9.99], [0.727, 2.491, 0.521], [2.283, 0.271, 1.722], [5.402, 3.845, 9.726], [1.077, 5.013, 4.689], [7.341, 4.14, 1.057], [7.239, 9.514, 6.1], [9.612, 5.851, 9.758], [7.609, 10.161, 0.907], [2.947, 7.676, 10.265], [5.174, 9.375, 9.334], [3.842, 3.785, 6.663], [1.061, 1.538, 8.732], [2.688, 10.303, 4.242], [6.3, 6.826, 9.641], [9.761, 10.414, 10.119], [7.583, 7.368, 3.869]], "Si": [[1.243, 2.835, 9.64], [8.552, 9.414, 10.388], [4.371, 2.597, 9.797], [2.09, 8.251, 8.931], [4.234, 10.381, 8.415], [6.287, 8.249, 8.819], [4.626, 2.397, 6.859], [9.973, 5.009, 8.387], [5.13, 1.722, 2.217], [3.24, 10.034, 2.721], [7.804, 0.482, 2.236], [10.347, 7.092, 10.552], [6.622, 6.257, 3.236], [2.65, 1.108, 5.048], [1.367, 0.24, 7.834], [5.72, 8.987, 6.222], [4.057, 7.545, 4.066]], "Ta": [[2.815, 6.787, 1.265], [0.422, 5.506, 2.997], [6.05, 5.365, 0.196], [8.045, 3.34, 2.691], [8.094, 2.754, 6.515], [9.042, 8.678, 3.874], [8.815, 9.864, 7.224]], "Y": [[0.148, 0.369, 1.225], [0.901, 7.097, 5.948], [3.273, 4.43, 4.678], [2.469, 2.742, 1.877]]}}, "run_times": ["a learned potential's quench at 7 K/ps in LAMMPS, 4 melts to a run, 4 runs (400 to 401 atoms): 3,691 to 4,329 s each on 4 vCPUs (AMD EPYC).", "a learned potential's quench of 6 small cells in LAMMPS (82 atoms): 302 s on 4 vCPUs (AMD EPYC).", "r²SCAN relaxation, 6 runs (77 to 82 atoms): 64 to 81 s each on 16 vCPUs (Intel Xeon).", "r²SCAN single point, 6 runs (77 to 82 atoms): 7 to 13 s each on 16 vCPUs (Intel Xeon).", "HSE06 single point, 6 runs (77 to 82 atoms): 19 to 30 s each on 16 vCPUs (Intel Xeon)."]}